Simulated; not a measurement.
{"formula": "Sr4HfZr3O12", "space_group": "P-1", "property": "elastic stiffness", "method": {"name": "r²SCAN, from the stresses under strains of about 1% with the atoms relaxed, at 0 K", "program": "dft", "known_error": "In our tests of r²SCAN on semiconductors and insulators without moments, the bulk modulus was typically 6% from the measured one (167 crystals), and the shear modulus 4%, mostly too high (57)."}, "notes": ["The constants are the independent ones, in Voigt's notation, with x along a and y in the plane of a and b.", "The first three moduli are a polycrystal's, as Hill's means of Reuss's and Voigt's bounds, and they give the sound speeds and the Debye temperature. The hydrostatic bulk modulus is a single crystal's, in the limit of zero pressure. The minimum conductivity is Cahill's estimate of what vibrations alone would carry in the same solid fully disordered, at high temperature, and isn't the crystal's.", "An elastically stable crystal can still have unstable vibrations.", "The values leave out spin–orbit coupling.", "The remaining notes are on the crystal's structure and ground state.", "The gap in r²SCAN is typically 20 to 30% too narrow, by our tests."], "structure": {"cell": {"a": 5.787, "b": 5.829, "c": 8.198, "alpha": 89.99, "beta": 89.99, "gamma": 90}, "sites": [["Sr", "2i", 0.0065, 0.5296, 0.7507], ["Sr", "2i", 0.4936, 0.0294, 0.7507], ["Hf", "1a", 0, 0, 0], ["Zr", "1b", 0, 0, 0.5], ["Zr", "1e", 0.5, 0.5, 0], ["Zr", "1h", 0.5, 0.5, 0.5], ["O", "2i", 0.0727, 0.0174, 0.2489], ["O", "2i", 0.2135, 0.2862, 0.5385], ["O", "2i", 0.2158, 0.2821, 0.9617], ["O", "2i", 0.2821, 0.784, 0.9615], ["O", "2i", 0.2864, 0.7863, 0.5389], ["O", "2i", 0.4265, 0.5181, 0.2498]], "relaxed_in": "r²SCAN", "starting_structure": "a guess, made by putting other elements into another crystal's structure, and relaxing or resizing it with learned potentials"}, "values": {"bulk_modulus_GPa": 162, "shear_modulus_GPa": 91.3, "young_modulus_GPa": 231, "poisson_ratio": 0.26, "elastically_stable": true, "elastic_constants_GPa": {"C11": 273, "C12": 114, "C13": 102, "C22": 276, "C23": 90.4, "C33": 292, "C44": 95.3, "C55": 89.2, "C66": 95.3, "C14": 0.1, "C15": -0.2, "C16": 0.0, "C24": 0.8, "C25": 0.1, "C26": 0.1, "C34": 1.1, "C35": 0.1, "C36": 0.2, "C45": 0.0, "C46": 0.1, "C56": 0.2}, "density_g_per_cm3": 5.97, "hydrostatic_bulk_modulus_GPa": 162, "bulk_modulus_bounds_GPa": [162, 162], "shear_modulus_bounds_GPa": [91.1, 91.6], "universal_anisotropy_index": 0.03, "bulk_over_shear_modulus": 1.77, "young_moduli_along_x_y_z_GPa": [210, 220, 244], "linear_compressibilities_along_x_y_z_per_TPa": [2.01, 2.11, 2.07], "longitudinal_sound_speed_km_per_s": 6.89, "transverse_sound_speed_km_per_s": 3.91, "mean_sound_speed_km_per_s": 4.35, "debye_temperature_K": 539, "minimum_lattice_thermal_conductivity_W_per_m_K": 1.4}, "ground_state": {"method": "r²SCAN", "program": "dft", "energy_above_hull_meV_per_atom": 0, "magnetic_order": "none"}, "run_times": {"this_property": ["r²SCAN relaxation in a fixed cell for the elastic constants, 13 runs (20 atoms, 64 k-points): from 12 s (2 steps) to 24 s (5 steps) on 16 vCPUs (AMD EPYC), summing to 4.4 min."]}}